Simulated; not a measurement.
{"material": "P6₃/mmc Cr₂AlC(10-10) on Cmc2₁ BaMgF₄(010)", "family": "metals on semiconductors and insulators", "design": {"substrate": "BaMgF4", "film": "Cr2AlC", "fit": 1}, "method": "One abrupt interface between two stoichiometric slabs in vacuum, at 0 K, with the film strained to the substrate. Indices are on the axes of each space group's standard setting. Each crystal was relaxed beforehand in r²SCAN+rVV10 in VASP. The learned potential PET-MAD ranked its faces and endings, and with D3 chose the arrangement, and but for magnetic metals and some other magnets set the film's thinning and inner displacements and each slab's far face, which DFT holds as they are. r²SCAN+rVV10 in our DFT code (PAW, 480 eV, dipole correction) relaxed up to 6 Å on each side of the interface, and the same atoms of each slab alone, for up to three pairs of endings. The values are those of the pair with the highest work of separation less the cost of its two cuts, which is the potential's less what the bare slabs gain in DFT. Band edges are those of the unstrained bulk crystals in HSE06, plus any spin–orbit shift from r²SCAN in VASP, lined up by the atoms' potentials in each slab's middle, and followed to the interface along any field there.", "check_against_measurements": {"summary": "The barriers were compared with published measurements on 249 pairs, whatever face was measured and with a pair's two barriers related by its measured gap, and were 0.45 eV off for electrons and 0.53 for holes (root mean square), with the largest misses on wide gaps. Their differences between two substrates under one metal beat predicting none, though for electrons only narrowly without the gaps of over 5 eV, but those between two metals on one substrate didn't: they were 0.44 eV off against 0.38, though 70% of those measured at 0.2 eV or more had the right sign. The works were compared with those of 62 pairs, mostly from liquid drops on ceramics or glass and then raised by 28% (the median by which the solid metals' calculated surface energies exceed their liquids' measured surface tensions), and were 0.76 J/m² too high on average, most of all on nitrides, SiC and diamond, and their differences were worse than predicting none (1.04 against 0.54 J/m²). The dipole is unchecked. Where two metals' barriers were calculated to differ by 0.65 eV or more, the measured difference was typically a third of that, so a ranking of metals is the calculation's, and may not hold in real contacts. The 25 electron barriers that were calculated at 0.6 eV or less, with 1.5 eV or more for holes, were 0.5 eV too low on average. About a fifth of the library was added after this comparison: most of its magnets, ordered alloys and semimetals, every crystal of over 24 atoms, and those with Pr, Nd or a noble gas. Eleven electron barriers with those metals, seven of them Cr's, were then 0.77 eV off, or 0.43 without Cr on BN, which was 2.2 eV too low. Three more were stopped unfinished.", "properties": {"electron barrier": {"bar": "missed, with an error in a change of substrate of 0.63 eV, against a bar of 0.40 and 1.31 for predicting no change", "least_change_taken_as_resolved": "0.65 eV"}, "hole barrier": {"bar": "missed, with an error in a change of substrate of 0.80 eV, against a bar of 0.40 and 1.71 for predicting no change", "least_change_taken_as_resolved": "0.8 eV"}}, "failed": {"a barrier's change between two metals on one substrate": "an error of 0.44 eV, against a bar of 0.40 and 0.38 for predicting no change", "work of separation": "an error in a change of 1.04 J/m², against a bar of 0.45 and 0.54 for predicting no change"}}, "known_limit": "Against measurements of liquid metals on crystals with a gap, this method's works of separation did worse than predicting no change. They are those of ideal, clean faces, and can be many times the measured ones, above all on diamond, SiC and nitrides. Our DFT code often warns that a k-mesh, which is shifted off Γ, lacks the crystal's symmetry. For 107 bulk crystals with that warning, the HSE06 gaps were within 0.1 eV of VASP's. Its effect on the slabs is untested.", "warnings": ["Cr₂AlC is taken to have no magnetic order, and so has no spin here, whether or not r²SCAN would give it a moment.", "Nothing tests how far the two crystals would react in time, or whether this interface could be grown. Other faces, endings or oxygen contents can give very different values."], "caution": "Some of these results are doubtful; see the notes after them.", "substrate": {"formula": "BaMgF4", "space_group": "Cmc2_1", "lattice_lengths_A": [4.108, 14.245, 5.765], "face": "(010)", "cells_in_the_ending": 1, "outer_planes_before_relaxing": "F, F at 0.4 Å, Ba at 0.7 Å, MgF at 1.6 Å", "on_the_relaxed_bare_face": "each element's outermost atom lies at a depth of 0.0 Å for F, 0.9 Å for Ba and 1.4 Å for Mg", "hse06_gap_eV": 9.46, "r2scan_rvv10_gap_without_spin_orbit_coupling_eV": 8.11, "spin_orbit_coupling_included": true, "bare_ionisation_energy_eV": 10.17, "bare_electron_affinity_eV": 0.71}, "film": {"formula": "Cr2AlC", "space_group": "P6_3/mmc", "lattice_lengths_A": [2.824, 2.824, 12.603], "face": "(10-10)", "cells_in_the_ending": 1, "outer_planes_before_relaxing": "Al, Cr₂ at 0.8 Å, C₂ at 1.6 Å, Cr₂Al at 2.4 Å", "on_the_relaxed_bare_face": "each element's outermost atom lies at a depth of 0.0 Å for Al, 0.9 Å for Cr and 1.4 Å for C", "note": "The lattice lengths are the unstrained crystal's, and the bare levels the strained film's.", "bare_work_function_eV": 4.43}, "fit": "2 cells of Cr₂AlC(10-10) on 3 of BaMgF₄(010), with [1-210] along [001], in 71.1 Å² and 188 atoms; the film is strained by +2.1% and −2.2% in the plane and +0.7% along its normal", "values": {"electron_barrier_eV": 3.64, "hole_barrier_eV": 5.83, "work_of_separation_J_per_m2": 0.59, "shortest_distance_across_A": 1.82, "interface_dipole_eV": 0.09}, "standard_errors": {}, "definitions": {"electron_barrier_eV": "The substrate's conduction edge less the Fermi level.", "hole_barrier_eV": "The Fermi level less the substrate's valence edge.", "work_of_separation_J_per_m2": "The energy to part the interface into two relaxed slabs, with the film still strained.", "shortest_distance_across_A": "The shortest distance between an atom of the substrate and one of the film.", "interface_dipole_eV": "How far joining raises the film's levels against the substrate's, from where a common vacuum level puts them."}, "search": ["the learned potential PET-MAD, with D3's dispersion, relaxed 32 placings, and has a work of separation of 0.57 J/m² for this one", "BaMgF₄ ends, before relaxing and in one cell of its face, in F, F at 0.4 Å, Ba at 0.7 Å, MgF at 1.6 Å", "Cr₂AlC ends, before relaxing and in one cell of its face, in Al, Cr₂ at 0.8 Å, C₂ at 1.6 Å, Cr₂Al at 2.4 Å"], "other_endings": [], "bonding": "shortest distance across 1.82 Å (Al–F, the film's atom first); contacts within 1.17 times their covalent radii and 0.7 Å of both atoms' shortest: Al–F 2.8 per nm² at 1.82–1.88 Å, Cr–Ba 5.6 per nm² at 3.89 Å", "structure": {"cell_A": [[0.0, 5.765, 0.0], [-12.325, 0.0, 0.0], [0.0, 0.0, 48.0]], "symbols": "F F Ba Mg F F F F Mg Ba F F F F Ba Mg F F F F Mg Ba F F F F Ba Mg F F F F Mg Ba F F F F Ba Mg F F F F Mg Ba F F F F Ba Mg F F F F Mg Ba F F F F Ba Mg F F F F Mg Ba F F F F Ba Mg F F F F Mg Ba F F F F Ba Mg F F F F Mg Ba F F F F Ba Mg F F F F Mg Ba F F Al Cr Cr C C Cr Cr Al Cr Cr Al C C Cr Cr Al Cr Cr Al C C Cr Cr Al Cr Cr Al C C Cr Cr Al Cr Cr Al C C Cr Cr Al Al Cr Cr C C Cr Cr Al Cr Cr Al C C Cr Cr Al Cr Cr Al C C Cr Cr Al Cr Cr Al C C Cr Cr Al Cr Cr Al C C Cr Cr Al", "substrate_atoms": 108, "positions_from_the_learned_potential_A": [[-6.16, 4.31, 6.73], [-6.16, 1.43, 7.1], [-8.22, 2.89, 7.59], [-6.16, 5.61, 8.17], [-8.22, 5.57, 8.34], [-6.16, 3.89, 9.25], [-6.16, 0.96, 9.8], [-8.22, 2.66, 10.63], [-6.16, 2.69, 10.77], [-8.22, 5.75, 11.6], [-6.16, 4.2, 11.96], [-6.16, 1.51, 12.33], [-8.22, 4.4, 13.85], [-4.11, 1.32, 14.22], [-6.16, 2.87, 14.57], [-8.22, 5.57, 15.4], [-6.16, 5.54, 15.52], [-8.22, 3.82, 16.33], [-8.22, 0.94, 16.97], [-6.16, 2.66, 17.77], [-8.22, 2.69, 17.9], [-6.16, 5.75, 18.72], [-8.22, 4.2, 19.08], [-4.11, 1.51, 19.45], [-6.16, 4.4, 20.97], [-6.16, 1.32, 21.34], [-8.23, 2.88, 21.63], [-6.17, 5.59, 22.51], [-8.21, 5.56, 22.66], [-6.17, 3.96, 23.65], [-6.17, 1.01, 24.08], [-4.15, 2.69, 25.07], [-6.16, 2.68, 25.1], [-4.01, 5.64, 25.6], [-6.16, 4.15, 26.46], [-6.16, 1.34, 26.57], [-2.05, 4.31, 6.73], [-2.05, 1.43, 7.1], [-4.11, 2.89, 7.59], [-2.05, 5.61, 8.17], [-4.11, 5.57, 8.34], [-2.05, 3.89, 9.25], [-2.05, 0.96, 9.8], [-4.11, 2.66, 10.63], [-2.05, 2.69, 10.77], [-4.11, 5.75, 11.6], [-2.05, 4.2, 11.96], [-2.05, 1.51, 12.33], [-4.11, 4.4, 13.85], [-0.0, 1.32, 14.22], [-2.05, 2.87, 14.57], [-4.11, 5.57, 15.4], [-2.05, 5.54, 15.52], [-4.11, 3.82, 16.33], [-4.11, 0.94, 16.97], [-2.05, 2.66, 17.77], [-4.11, 2.69, 17.9], [-2.05, 5.75, 18.72], [-4.11, 4.2, 19.08], [-0.0, 1.51, 19.45], [-2.05, 4.4, 20.97], [-2.05, 1.32, 21.34], [-4.1, 2.88, 21.63], [-2.05, 5.58, 22.51], [-4.12, 5.56, 22.66], [-2.12, 3.91, 23.59], [-2.07, 1.04, 24.01], [-0.0, 2.67, 24.95], [-2.04, 2.69, 25.15], [-0.0, 5.72, 25.71], [-2.01, 4.22, 26.28], [-2.07, 1.34, 26.52], [-10.27, 4.31, 6.73], [-10.27, 1.43, 7.1], [-0.0, 2.89, 7.59], [-10.27, 5.61, 8.17], [-0.0, 5.57, 8.34], [-10.27, 3.89, 9.25], [-10.27, 0.96, 9.8], [-12.32, 2.66, 10.63], [-10.27, 2.69, 10.77], [-12.33, 5.75, 11.6], [-10.27, 4.2, 11.96], [-10.27, 1.51, 12.33], [-12.33, 4.4, 13.85], [-8.22, 1.32, 14.22], [-10.27, 2.87, 14.57], [-12.33, 5.57, 15.4], [-10.27, 5.54, 15.52], [-12.33, 3.82, 16.33], [-12.33, 0.94, 16.97], [-10.27, 2.66, 17.77], [-12.33, 2.69, 17.9], [-10.27, 5.75, 18.72], [-12.33, 4.2, 19.08], [-8.22, 1.51, 19.45], [-10.27, 4.4, 20.97], [-10.27, 1.32, 21.34], [-12.32, 2.86, 21.67], [-10.27, 5.57, 22.51], [-12.33, 5.52, 22.69], [-10.21, 3.9, 23.58], [-10.26, 1.04, 24.01], [-8.18, 2.69, 25.08], [-10.29, 2.69, 25.15], [-8.32, 5.64, 25.61], [-10.32, 4.22, 26.28], [-10.27, 1.34, 26.52], [-12.32, 1.3, 41.27], [-2.0, 2.74, 40.38], [-10.31, 2.74, 40.37], [-9.13, 1.3, 39.93], [-3.18, 1.3, 39.93], [-4.1, 2.74, 38.98], [-8.22, 2.75, 38.98], [-12.32, 2.75, 38.89], [-2.08, 1.3, 38.18], [-10.23, 1.31, 38.19], [-6.16, 1.31, 38.27], [-9.18, 2.75, 37.36], [-3.13, 2.74, 37.36], [-4.16, 4.18, 36.54], [-8.16, 4.19, 36.54], [-12.32, 4.19, 36.52], [-2.04, 2.75, 35.74], [-10.27, 2.74, 35.75], [-6.16, 2.75, 35.75], [-9.24, 1.3, 34.94], [-3.08, 1.3, 34.94], [-4.11, 2.74, 34.12], [-8.21, 2.74, 34.12], [-12.32, 2.75, 34.1], [-1.98, 1.3, 33.33], [-10.33, 1.3, 33.33], [-6.16, 1.31, 33.36], [-9.3, 2.74, 32.51], [-3.01, 2.75, 32.51], [-4.07, 4.19, 31.69], [-8.25, 4.18, 31.69], [-12.32, 4.19, 31.54], [-2.1, 2.74, 30.87], [-10.22, 2.74, 30.87], [-6.15, 2.76, 31.0], [-9.29, 1.3, 29.93], [-3.02, 1.3, 29.93], [-4.2, 2.74, 29.48], [-8.11, 2.75, 29.49], [-6.16, 1.3, 28.44], [-12.32, 4.19, 41.27], [-2.0, 5.63, 40.38], [-10.31, 5.63, 40.37], [-9.13, 4.18, 39.93], [-3.18, 4.19, 39.93], [-4.1, 5.63, 38.98], [-8.22, 5.63, 38.98], [-12.32, 5.63, 38.89], [-2.08, 4.18, 38.18], [-10.23, 4.19, 38.19], [-6.16, 4.19, 38.27], [-9.18, 5.63, 37.36], [-3.13, 5.62, 37.36], [-4.16, 1.3, 36.54], [-8.16, 1.3, 36.54], [-12.32, 1.31, 36.52], [-2.04, 5.63, 35.74], [-10.27, 5.62, 35.75], [-6.16, 5.63, 35.75], [-9.24, 4.18, 34.94], [-3.08, 4.18, 34.94], [-4.11, 5.63, 34.12], [-8.2, 5.63, 34.12], [-12.32, 5.63, 34.1], [-1.98, 4.19, 33.33], [-10.33, 4.19, 33.33], [-6.16, 4.18, 33.36], [-9.3, 5.63, 32.51], [-3.02, 5.63, 32.51], [-4.07, 1.31, 31.7], [-8.24, 1.31, 31.7], [-12.32, 1.3, 31.54], [-2.1, 5.63, 30.87], [-10.22, 5.62, 30.87], [-6.16, 5.63, 31.03], [-9.31, 4.19, 29.92], [-3.01, 4.19, 29.92], [-4.22, 5.62, 29.5], [-8.09, 5.62, 29.5], [-6.16, 4.19, 28.4]], "relaxed_positions_A": [[-6.16, 4.31, 6.73], [-6.16, 1.43, 7.1], [-8.22, 2.89, 7.59], [-6.16, 5.61, 8.17], [-8.22, 5.57, 8.34], [-6.16, 3.89, 9.25], [-6.16, 0.96, 9.8], [-8.22, 2.66, 10.63], [-6.16, 2.69, 10.77], [-8.22, 5.75, 11.6], [-6.16, 4.2, 11.96], [-6.16, 1.51, 12.33], [-8.22, 4.4, 13.85], [-4.11, 1.32, 14.22], [-6.16, 2.87, 14.57], [-8.22, 5.57, 15.4], [-6.16, 5.54, 15.52], [-8.22, 3.82, 16.33], [-8.22, 0.94, 16.97], [-6.16, 2.66, 17.77], [-8.22, 2.69, 17.9], [-6.16, 5.75, 18.72], [-8.22, 4.2, 19.08], [-4.11, 1.51, 19.45], [-6.16, 4.4, 20.97], [-6.16, 1.32, 21.34], [-8.24, 2.86, 21.7], [-6.16, 5.58, 22.5], [-8.18, 5.53, 22.63], [-6.16, 3.91, 23.6], [-6.16, 0.99, 24.05], [-4.14, 2.72, 25.14], [-6.16, 2.66, 25.08], [-3.86, 5.59, 25.51], [-6.16, 4.19, 26.38], [-6.17, 1.28, 26.5], [-2.05, 4.31, 6.73], [-2.05, 1.43, 7.1], [-4.11, 2.89, 7.59], [-2.05, 5.61, 8.17], [-4.11, 5.57, 8.34], [-2.05, 3.89, 9.25], [-2.05, 0.96, 9.8], [-4.11, 2.66, 10.63], [-2.05, 2.69, 10.77], [-4.11, 5.75, 11.6], [-2.05, 4.2, 11.96], [-2.05, 1.51, 12.33], [-4.11, 4.4, 13.85], [0.0, 1.32, 14.22], [-2.05, 2.87, 14.57], [-4.11, 5.57, 15.4], [-2.05, 5.54, 15.52], [-4.11, 3.82, 16.33], [-4.11, 0.94, 16.97], [-2.05, 2.66, 17.77], [-4.11, 2.69, 17.9], [-2.05, 5.75, 18.72], [-4.11, 4.2, 19.08], [0.0, 1.51, 19.45], [-2.05, 4.4, 20.97], [-2.05, 1.32, 21.34], [-4.09, 2.86, 21.7], [-2.01, 5.59, 22.52], [-4.14, 5.53, 22.63], [-2.22, 3.95, 23.61], [-2.24, 1.14, 23.93], [-0.0, 2.64, 24.61], [-1.89, 2.67, 25.12], [-0.0, 5.62, 27.47], [-1.83, 4.2, 26.32], [-1.9, 1.31, 26.53], [-10.27, 4.31, 6.73], [-10.27, 1.43, 7.1], [-0.0, 2.89, 7.59], [-10.27, 5.61, 8.17], [-0.0, 5.57, 8.34], [-10.27, 3.89, 9.25], [-10.27, 0.96, 9.8], [-12.32, 2.66, 10.63], [-10.27, 2.69, 10.77], [-12.33, 5.75, 11.6], [-10.27, 4.2, 11.96], [-10.27, 1.51, 12.33], [-12.33, 4.4, 13.85], [-8.22, 1.32, 14.22], [-10.27, 2.87, 14.57], [-12.33, 5.57, 15.4], [-10.27, 5.54, 15.52], [-12.33, 3.82, 16.33], [-12.33, 0.94, 16.97], [-10.27, 2.66, 17.77], [-12.33, 2.69, 17.9], [-10.27, 5.75, 18.72], [-12.33, 4.2, 19.08], [-8.22, 1.51, 19.45], [-10.27, 4.4, 20.97], [-10.27, 1.32, 21.34], [-12.33, 2.84, 21.77], [-10.32, 5.59, 22.52], [-12.33, 5.54, 22.55], [-10.11, 3.95, 23.61], [-10.08, 1.14, 23.93], [-8.19, 2.72, 25.14], [-10.43, 2.67, 25.12], [-8.47, 5.59, 25.51], [-10.5, 4.2, 26.32], [-10.43, 1.31, 26.53], [-12.33, 1.3, 41.19], [-2.01, 2.74, 40.29], [-10.32, 2.74, 40.29], [-9.14, 1.3, 39.84], [-3.19, 1.3, 39.84], [-4.11, 2.74, 38.89], [-8.23, 2.74, 38.89], [-12.33, 2.75, 38.8], [-2.09, 1.3, 38.1], [-10.24, 1.3, 38.1], [-6.17, 1.3, 38.19], [-9.19, 2.74, 37.28], [-3.14, 2.74, 37.28], [-4.17, 4.18, 36.45], [-8.17, 4.18, 36.45], [-12.33, 4.19, 36.44], [-2.05, 2.74, 35.66], [-10.28, 2.74, 35.66], [-6.17, 2.75, 35.66], [-9.25, 1.3, 34.85], [-3.09, 1.3, 34.85], [-4.12, 2.74, 34.02], [-8.22, 2.74, 34.02], [-12.33, 2.74, 33.99], [-2.01, 1.3, 33.24], [-10.32, 1.3, 33.24], [-6.17, 1.3, 33.24], [-9.3, 2.74, 32.39], [-3.03, 2.74, 32.39], [-4.1, 4.18, 31.6], [-8.23, 4.18, 31.6], [-12.33, 4.17, 31.43], [-2.09, 2.74, 30.76], [-10.25, 2.74, 30.76], [-6.17, 2.75, 30.86], [-9.3, 1.3, 29.82], [-3.03, 1.3, 29.82], [-4.2, 2.75, 29.37], [-8.14, 2.75, 29.37], [-6.17, 1.28, 28.32], [-12.33, 4.18, 41.19], [-2.01, 5.62, 40.29], [-10.32, 5.62, 40.29], [-9.14, 4.18, 39.84], [-3.19, 4.18, 39.84], [-4.11, 5.62, 38.89], [-8.23, 5.63, 38.89], [-12.33, 5.63, 38.8], [-2.09, 4.18, 38.1], [-10.24, 4.19, 38.1], [-6.17, 4.19, 38.19], [-9.19, 5.63, 37.28], [-3.14, 5.62, 37.28], [-4.17, 1.3, 36.45], [-8.17, 1.3, 36.45], [-12.33, 1.3, 36.44], [-2.05, 5.63, 35.66], [-10.28, 5.62, 35.66], [-6.17, 5.63, 35.66], [-9.25, 4.18, 34.85], [-3.09, 4.18, 34.85], [-4.12, 5.62, 34.02], [-8.21, 5.62, 34.02], [-12.33, 5.62, 33.99], [-2.01, 4.18, 33.24], [-10.32, 4.18, 33.24], [-6.17, 4.18, 33.24], [-9.3, 5.62, 32.39], [-3.03, 5.62, 32.39], [-4.1, 1.3, 31.6], [-8.23, 1.3, 31.6], [-12.33, 1.31, 31.43], [-2.08, 5.62, 30.76], [-10.25, 5.62, 30.76], [-6.17, 5.62, 30.88], [-9.32, 4.18, 29.81], [-3.02, 4.18, 29.81], [-4.2, 5.61, 29.39], [-8.13, 5.61, 29.39], [-6.17, 4.2, 28.25]], "largest_force_eV_per_A": 0.113}, "notes_on_the_results": {"warnings": ["The joined cell has rearranged, moving an atom of Ba in BaMgF₄ by 1.6 Å, and another search could end elsewhere."]}, "run_times": ["structure search with the learned potential PET-MAD and D3 (188 atoms): 247 s on 16 vCPUs (Intel Xeon).", "r²SCAN+rVV10 potentials and edges of a bulk crystal in our DFT code (12 atoms): 6 s on 16 vCPUs (AMD EPYC).", "HSE06 band edges of a bulk crystal in our DFT code (12 atoms): 13 s on 16 vCPUs (AMD EPYC).", "r²SCAN+rVV10 relaxation of a slab in our DFT code, 4 runs (80 to 188 atoms): 90 to 2,550 s each on 16 vCPUs (AMD EPYC).", "r²SCAN+rVV10 single point of a slab in our DFT code (188 atoms): 425 s on 60 vCPUs (Intel Xeon).", "r²SCAN+rVV10 single point of a slab in our DFT code, 2 runs (80 to 108 atoms): 101 to 180 s each on 16 vCPUs (AMD EPYC)."]}